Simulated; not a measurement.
{"title": "Ordered monolayers of R–NH₂ (R = octadecyl) on bare Au(111)", "method": "Plane-wave PAW DFT in VASP 6.6.1, at 0 K with no vibrations. rev-vdW-DF2 relaxed the structures, and r²SCAN+rVV10, optB88-vdW and BEEF-vdW are single points on those. The three vdW-DFs use VASP's recommended PAW datasets at 500 eV, and r²SCAN+rVV10 harder ones at 600 eV. The single points have real-space projectors, a dipole correction and on a metal a finer mesh of k-points than the relaxations. Smearing is Gaussian, of 0.15 eV on a metal and otherwise 0.03, and energies are extrapolated to none. At each density, rigid molecules with extended chains were packed from random starts, the learned potential PET-MAD-S with D3 relaxed and varied the best of those, and DFT relaxed the lowest few. The free molecule is the lowest of up to four conformers, with its chain extended.", "known_errors": "This kind of calculation missed our marks against measured monolayers, each of which was compared at its measured density, or else at the one with the lowest energy per molecule. For 33 layers the change of work function was off by 0.5 to 0.6 eV (69 to 87%, by the functional), mostly too negative, which is about as poor as guessing one value. Only 8 of those were measured from a clean face, and there rev-vdW-DF2 was off by 0.4 eV (56%). The tilts of 22 were off by 23° (109%), mostly too large. The thicknesses of 13 were off by 18%, and the densities of 18 by 19%, both mostly too small. The energies are unchecked. A second, harder search of 55 random layers found a packing over 0.1 eV lower for 3 of them, by up to 0.3 eV (16%). It moved their changes of work function, which depend strongly on the packing, by about 0.14 eV (12%) on average, and by up to 1.6 eV. Finer k-points moved 16 layers' energies by at most 0.02 eV (0.3% on average). The layer is a perfect crystal with at most three molecules in its cell, on a flat face. So small a cell can space the heads unevenly, which overstates a layer's crowding. A real layer has disordered chains, domains and pinholes, and may rebuild the face, as thiolates do on Cu, Ag and Au by binding adatoms. The search started from the stated form of the head, with acidic protons free to move, so another form may be lower. No barrier to forming the layer, or to its falling apart, was calculated. The energies leave out the entropy that a gas loses on binding, and any solvent, so they don't by themselves say which density forms. ", "face": {"name": "bare Au(111)", "made": "The slab was cut from the bulk crystal, with 4 atomic layers. The lowest 2 are held at the bulk's places. It keeps the lattice constants of r²SCAN+rVV10, and was relaxed again in each layer's own cell.", "caveat": "The slab lacks the real face's herringbone reconstruction."}, "molecule": {"formula": "C₁₈H₃₉N", "smiles": "NCCCCCCCCCCCCCCCCCC", "R": "octadecyl"}, "equation": "R–NH₂ → RNH₂*", "notation": "* marks what is on the face, and a negative energy is downhill from the clean face and the gas. A tilt is from the face's normal, and the thickness runs from the clean face's highest atom to each molecule's highest, both other than H, and is averaged over the cell's molecules. The change of work function is that of the vacuum level over the face, against that under the slab.", "layers": [{"molecules_per_nm²": 5.49, "area_per_molecule_Å²": 18.2, "molecules_in_the_cell": 2, "k_points": "6×9", "energy_of_the_equation_per_molecule_eV": {"rev-vdW-DF2": -2.06, "r²SCAN+rVV10": -2.16, "optB88-vdW": -2.72, "BEEF-vdW": -1.44}, "energy_per_area_in_rev-vdW-DF2_eV_per_nm²": -11.3, "change_of_work_function_eV": {"rev-vdW-DF2": -2.17, "r²SCAN+rVV10": -2.14, "optB88-vdW": -2.17, "BEEF-vdW": -2.06}, "work_function_of_the_clean_slab_eV": {"rev-vdW-DF2": 5.47, "r²SCAN+rVV10": 5.28, "optB88-vdW": 5.49, "BEEF-vdW": 5.37}, "tilt_of_each_tail_degrees": [20, 20], "thickness_Å": 24.4, "gauche_bonds_within_the_cell's_tails": 0, "each_molecule's_bonds_to_the_face_Å": ["N–Au 2.36", "none"], "packings_relaxed_with_the_potential": 80, "DFT's_other_packings_above_it_eV_per_molecule": [0.02, 0.1], "notes_on_the_results": {"doubts": ["Not every molecule has a bond to the face, going by distances."]}}, {"molecules_per_nm²": 4.58, "area_per_molecule_Å²": 21.8, "molecules_in_the_cell": 1, "k_points": "9×9", "energy_of_the_equation_per_molecule_eV": {"rev-vdW-DF2": -1.89, "r²SCAN+rVV10": -2.01, "optB88-vdW": -2.56, "BEEF-vdW": -1.17}, "energy_per_area_in_rev-vdW-DF2_eV_per_nm²": -8.7, "change_of_work_function_eV": {"rev-vdW-DF2": -2.65, "r²SCAN+rVV10": -2.62, "optB88-vdW": -2.64, "BEEF-vdW": -2.54}, "work_function_of_the_clean_slab_eV": {"rev-vdW-DF2": 5.44, "r²SCAN+rVV10": 5.25, "optB88-vdW": 5.46, "BEEF-vdW": 5.33}, "tilt_of_each_tail_degrees": [39], "thickness_Å": 20.0, "gauche_bonds_within_the_cell's_tails": 0, "each_molecule's_bonds_to_the_face_Å": ["N–Au 2.51"], "packings_relaxed_with_the_potential": 60, "DFT's_other_packings_above_it_eV_per_molecule": [0.0, 0.07]}, {"molecules_per_nm²": 3.92, "area_per_molecule_Å²": 25.5, "molecules_in_the_cell": 2, "k_points": "4×9", "energy_of_the_equation_per_molecule_eV": {"rev-vdW-DF2": -2.01, "r²SCAN+rVV10": -2.13, "optB88-vdW": -2.64, "BEEF-vdW": -1.38}, "energy_per_area_in_rev-vdW-DF2_eV_per_nm²": -7.9, "change_of_work_function_eV": {"rev-vdW-DF2": -2.08, "r²SCAN+rVV10": -2.06, "optB88-vdW": -2.07, "BEEF-vdW": -1.97}, "work_function_of_the_clean_slab_eV": {"rev-vdW-DF2": 5.49, "r²SCAN+rVV10": 5.3, "optB88-vdW": 5.51, "BEEF-vdW": 5.39}, "tilt_of_each_tail_degrees": [48, 47], "thickness_Å": 18.3, "gauche_bonds_within_the_cell's_tails": 0, "each_molecule's_bonds_to_the_face_Å": ["none", "N–Au 2.30"], "packings_relaxed_with_the_potential": 80, "DFT's_other_packings_above_it_eV_per_molecule": [0.01, 0.04], "notes_on_the_results": {"doubts": ["Not every molecule has a bond to the face, going by distances."]}}], "between_the_densities": {"molecules_per_nm²_with_the_lowest_energy_per_molecule": {"rev-vdW-DF2": 5.49, "r²SCAN+rVV10": 5.49, "optB88-vdW": 5.49, "BEEF-vdW": 5.49}, "one_density_is_within_0.05_eV_of_the_lowest_in_every_method": true, "energy_of_each_added_molecule_eV": {"from 3.92 to 4.58 per nm²": {"rev-vdW-DF2": -1.2, "r²SCAN+rVV10": -1.3, "optB88-vdW": -2.1, "BEEF-vdW": 0.1}, "from 4.58 to 5.49 per nm²": {"rev-vdW-DF2": -2.9, "r²SCAN+rVV10": -2.9, "optB88-vdW": -3.5, "BEEF-vdW": -2.8}}, "note": "An added molecule's energy is a small difference between two layers, which magnifies their errors several times."}, "structure_of_one_layer": {"molecules_per_nm²": 4.58, "cell_Å": [[-0.0, 5.022, 0.0], [-4.349, -2.511, 0.0], [0.0, 0.0, 54.0]], "atoms_Å": ["Au -2.90 1.67 1.00 held", "Au -1.45 0.84 3.37 held", "Au -0.01 0.00 5.75", "Au -2.89 1.69 8.15", "Au -1.45 -0.84 1.00 held", "Au 0.00 3.35 3.37 held", "Au -2.89 -0.00 5.75", "Au -1.42 -0.77 8.19", "Au 0.00 1.67 1.00 held", "Au -2.90 -1.67 3.37 held", "Au -1.45 2.53 5.76", "Au 0.02 1.70 8.15", "N -1.56 3.67 10.62", "C -2.06 4.54 11.69", "C -0.98 5.46 12.24", "C -1.50 6.22 13.46", "C -0.48 7.14 14.13", "C -1.01 7.78 15.41", "C -0.01 8.73 16.08", "C -0.51 9.31 17.40", "C 0.48 10.27 18.05", "C 0.00 10.82 19.39", "C 1.00 11.78 20.05", "C 0.52 12.33 21.39", "C 1.51 13.29 22.04", "C 1.03 13.83 23.39", "C 2.02 14.79 24.06", "C 1.53 15.31 25.41", "C 2.52 16.26 26.08", "C 2.03 16.77 27.44", "C 3.03 17.70 28.12", "H -0.63 3.28 10.83", "H -2.19 2.89 10.41", "H -2.48 3.95 12.53", "H -2.89 5.14 11.27", "H -0.10 4.86 12.53", "H -0.64 6.14 11.44", "H -1.85 5.49 14.21", "H -2.39 6.81 13.18", "H -0.17 7.93 13.42", "H 0.44 6.57 14.36", "H -1.28 6.98 16.13", "H -1.95 8.33 15.20", "H 0.23 9.56 15.38", "H 0.94 8.19 16.25", "H -0.73 8.48 18.10", "H -1.47 9.83 17.24", "H 1.45 9.75 18.20", "H 0.70 11.10 17.36", "H -0.97 11.33 19.25", "H -0.20 9.98 20.09", "H 1.97 11.27 20.18", "H 1.20 12.62 19.36", "H -0.45 12.84 21.25", "H 0.32 11.48 22.08", "H 1.71 14.14 21.36", "H 2.48 12.78 22.18", "H 0.83 12.98 24.07", "H 0.05 14.34 23.26", "H 2.22 15.64 23.38", "H 2.99 14.27 24.19", "H 0.56 15.83 25.27", "H 1.33 14.46 26.08", "H 2.71 17.13 25.42", "H 3.49 15.75 26.21", "H 1.06 17.29 27.32", "H 1.83 15.90 28.10", "H 3.24 18.59 27.49", "H 3.99 17.20 28.30", "H 2.66 18.06 29.09"]}, "run_times": ["rev-vdW-DF2 relaxation of a molecule in VASP, with the learned potential PET-MAD-S choosing the steps, 2 runs (58 atoms): 467 to 495 s each on 32 vCPUs (AMD EPYC).", "single points of a molecule in VASP, in rev-vdW-DF2, optB88-vdW, BEEF-vdW (58 atoms): 461 s on 32 vCPUs (AMD EPYC).", "single points of a molecule in VASP, in r²SCAN+rVV10 (58 atoms): 605 s on 32 vCPUs (AMD EPYC).", "search over packings with the learned potential PET-MAD-S and D3, 2 runs (136 to 144 atoms): 739 to 866 s each on 32 vCPUs (AMD EPYC).", "rev-vdW-DF2 relaxation in VASP, with the learned potential PET-MAD-S choosing the steps, 9 runs (70 to 144 atoms): 1,265 to 11,777 s each on 32 vCPUs (AMD EPYC, Intel Xeon).", "rev-vdW-DF2 relaxation in VASP, with the learned potential PET-MAD-S choosing the steps, 7 runs (12 to 28 atoms): 538 to 1,959 s each on 16 vCPUs (AMD EPYC).", "single points in VASP, in rev-vdW-DF2, optB88-vdW, BEEF-vdW, 4 runs (70 to 144 atoms): 1,227 to 4,656 s each on 32 vCPUs (AMD EPYC).", "single points in VASP, in r²SCAN+rVV10, 6 runs (12 to 144 atoms): 3,005 to 13,213 s each on 32 vCPUs (AMD EPYC, Intel Xeon).", "single points in VASP, in rev-vdW-DF2, with spin, 3 runs (70 to 144 atoms): 689 to 1,234 s each on 32 vCPUs (AMD EPYC, Intel Xeon).", "single points in VASP, in rev-vdW-DF2, optB88-vdW, BEEF-vdW, 4 runs (12 to 28 atoms): 1,231 to 4,192 s each on 16 vCPUs (AMD EPYC, Intel Xeon).", "search over packings with the learned potential PET-MAD-S and D3 (70 atoms): 355 s on 16 vCPUs (AMD EPYC)."]}